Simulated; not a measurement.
{"reaction": "Si(CH3)2(N(CH3)2)2 + Si(NH2)(OSiH3)3 → Si(CH3)2(N(CH3)2)(NHSi(OSiH3)3) + HN(CH3)2", "site": "Si(NH2)(OSiH3)3 stands for an amino group on oxide. The surface is silicon oxynitride.", "what": "Exchange. It breaks Si–N and H–N, and makes Si–N and H–N.", "about": "In area-selective deposition, unwanted growth often starts at a few sites or flaws of the surface that should stay bare. This is one first reaction at such a site, of a precursor, a fragment of one, an inhibitor, a co-reactant or a by-product. The second reactant is a small molecule that stands for one site of a surface, and its other groups only cap the bonds that would go on into the solid. It's free in the gas, so it lacks the solid's stiffness, crowding and neighbouring sites, and a cap that bends round and binds can set a value or a trend. Each molecule is taken as a monomer, though some dimerise, as many of Al's do. The entropies and rates are those of two free molecules, so they don't give a chance of sticking to a surface. The reaction was listed by rule, so the same pair may react faster in another way, and its molecules may never have been made. A complex may be held by a cap, and needn't be the lowest. Formulas show which atoms were joined at the start, and no multiple bonds.", "method": {"program": "PySCF 2.15.1, in Gaussian basis sets with density fitting. Elements beyond Kr have scalar-relativistic core potentials, and lighter ones no relativity.", "search": "The learned potential OrbMol-v2 searched each molecule's shapes, conformers and spins. It sought the path from random guesses with the bonds half made, and by drawing the free molecules together, and followed each saddle down on both sides. Isomers of one complex are taken to interconvert freely.", "structures": "The lowest few forms of each molecule and the lowest path's saddles were relaxed in ωB97X-D3(BJ), in def2-TZVP with def2-SVP on C and H. So were that path's intermediates, and the reactants' complex and the deepest one where the potential binds them by over 34 kJ/mol, in one whole spin. That functional also gave the harmonic vibrations (by finite differences), the dipoles, the Mayer bond orders and the Hirshfeld charges, whose free atoms are spherical, spin-restricted Hartree–Fock ones.", "energies": "Single points on those structures in def2-TZVPD, with no counterpoise correction. ωB97M-V is the main method, and each molecule has the spin that is lowest in it. Open shells are unrestricted, and so is a singlet saddle, pair's complex or molecule with a partly filled d shell, where ωB97X-D3(BJ) finds that lower. Those states were tested for stability only in that functional, from which the others start. The d⁰ molecules of Cr, Ru and Os were tested too, unless a doubt says otherwise, but are taken as open shells only where all four functionals prefer that by 8 kJ/mol or more, since exact exchange favours it. Other singlet molecules are restricted and untested. r²SCAN has no exact exchange, and usually puts barriers too low. Spin–orbit coupling is left out, but for the levels of free O, OH and halogen atoms, which are from separate first-order PBE0 runs in our DFT code.", "thermal_terms": "Ideal gases at 1 bar, of rigid rotors with unscaled harmonic vibrations, each in one conformer. The entropy of modes under about 100 cm⁻¹ is damped by Grimme's formula. All the methods share these terms.", "rates": "Transition-state theory from the free reactants over each saddle, with Eckart's tunnelling. That is in series with their meeting, as hard spheres 5 Å across, and with the products' parting, by detailed balance with such a meeting (or for a single product, with its falling apart at kT/h). They're forward rates, in the limit of high pressure, with any complex in a steady state. An error of 10 kJ/mol changes one eightfold at 300 °C. The shared entropies' error can be tenfold too, and isn't in the spread."}, "known_errors": ["Against measurements on small molecules, ωB97M-V missed three of our five marks. Its reaction enthalpies are off by 7 kJ/mol on average (8%) in 27 cases with no transition metal, which passed, and by 20 (24%) in 14 with one, which missed. Its 16 rates of abstraction are off threefold on average, which passed. Its 12 other rates are off twentyfold, and their changes between like cases by 106%, which missed. The worst are its only two of transition metals: Ti(NMe2)4 with NH3 is ten million times too slow, for no known reason, and Fe(CO)4 with H2, which changes spin, 20,000 times too fast. Its 20 activation energies are off by 7 kJ/mol (42%), which missed. In that order CCSD(T), which lacks that Ti case, is off by 6%, 16%, elevenfold, eightfold and 21%. Four more cases have no calculated rate. Nearly all the rates are of silanes and germanes, and none is of Mo, W, Ru, Rh or Ir, nor of an exchange between centres, a silylation, an addition to an oxo or a transfer of O.", "In 47 random cases with a rate, most of them small, a separate search from other random starts gave one over ten times higher in 1 (2%), by 300,000 times, and over ten times lower in 2.", "DFT refines only the potential's lowest saddle for a stage, unless that fails. ", "No site's model was checked against a measurement on a surface. So a small difference between two sites may be chance."], "molecules": {"Si(CH3)2(N(CH3)2)2": {"spin": "singlet", "reacting_bonds": ["Si–N 1.73 Å, order 1.09"], "charges_e": ["Si +0.43"], "dipole_D": 0.1, "symmetry_number": 2}, "Si(NH2)(OSiH3)3": {"spin": "singlet", "reacting_bonds": ["H–N 1.01 Å, order 0.93"], "dipole_D": 1.16, "symmetry_number": 1}, "Si(CH3)2(N(CH3)2)(NHSi(OSiH3)3)": {"spin": "singlet", "reacting_bonds": ["Si–N 1.73 Å, order 1.07"], "charges_e": ["Si +0.45"], "dipole_D": 2.39, "symmetry_number": 1}, "HN(CH3)2": {"spin": "singlet", "reacting_bonds": ["H–N 1.01 Å, order 0.98"], "dipole_D": 1.07, "symmetry_number": 1}}, "reaction_enthalpy_at_298_K_kJ_mol": {"ωB97M-V": -29.2, "PW6B95-D3(BJ)": -34.0, "PBE0-D3(BJ)": -28.6, "r²SCAN-D4": -27.4, "range": "6.6 kJ/mol, 22% of their mean size", "signs": "agree"}, "of_which_zero_point_kJ_mol": 6.9, "reaction_entropy_at_298_K_J_mol_K": -50.9, "ωB97M-V_reaction_free_energy_at_1_bar_kJ_mol": {"100 °C": -10.9, "200 °C": -6.8, "300 °C": -2.8, "400 °C": 1.1}, "paths": [{"whole_spin": "singlet", "tries": 224, "path": "The lowest found. A lower one may exist.", "stages": [{"saddle_between": "the reactants' complex and the products' complex, by descents on the potential, whose saddle is like this one", "imaginary_mode_cm-1": "115i", "enthalpy_over_the_free_reactants_at_298_K_kJ_mol": {"ωB97M-V": 99.3, "PW6B95-D3(BJ)": 100.3, "PBE0-D3(BJ)": 97.9, "r²SCAN-D4": 99.3, "range": "2.4 kJ/mol, 2% of their mean size", "signs": "agree"}, "of_which_zero_point_kJ_mol": 12.9, "entropy_at_298_K_J_mol_K": -241.3, "parting": ["Si–N 1.92 Å, order 0.71", "H–N 1.73 Å, order 0.13"], "forming": ["Si–N 2.42 Å, order 0.31", "H–N 1.05 Å, order 0.83"], "charge_on_the_first_reactants_atoms_e": 0.36, "structure_Å": "C 0.00 0.00 0.00; H 0.99 0.15 0.48; H -0.14 -1.08 -0.13; H -0.76 0.35 0.73; N -0.10 0.70 -1.26; C 0.18 2.11 -1.10; H 1.18 2.29 -0.66; H 0.14 2.64 -2.07; H -0.56 2.60 -0.43; Si -0.42 -0.09 -2.81; C -1.43 -1.58 -2.32; H -0.84 -2.51 -2.30; H -1.92 -1.44 -1.35; H -2.20 -1.72 -3.09; C -1.21 1.27 -3.82; H -1.61 2.08 -3.19; H -0.55 1.70 -4.58; H -2.06 0.81 -4.36; N 1.41 -0.47 -3.25; C 2.20 0.75 -3.52; H 3.21 0.47 -3.86; H 2.28 1.35 -2.61; H 1.71 1.33 -4.31; C 2.09 -1.36 -2.30; H 3.07 -1.66 -2.71; H 2.23 -0.84 -1.35; H 1.48 -2.26 -2.15; N -0.33 -1.15 -4.98; H 1.19 -0.93 -4.16; H -0.74 -0.57 -5.70; Si -0.40 -2.78 -5.29; O 0.55 -3.53 -4.16; Si 1.38 -4.94 -4.23; H 2.47 -4.88 -5.24; H 2.00 -5.16 -2.89; H 0.49 -6.09 -4.55; O -1.87 -3.52 -5.24; Si -2.61 -4.57 -6.25; H -2.90 -3.93 -7.56; H -1.77 -5.78 -6.48; H -3.89 -4.98 -5.63; O 0.21 -3.24 -6.77; Si 1.40 -2.45 -7.58; H 1.90 -3.35 -8.65; H 2.53 -2.11 -6.67; H 0.90 -1.20 -8.19"}], "lowest_complexes_found": [{"what": "the products' complex", "enthalpy_over_the_free_reactants_at_298_K_kJ_mol": {"ωB97M-V": -61.4, "PW6B95-D3(BJ)": -63.6, "PBE0-D3(BJ)": -63.8, "r²SCAN-D4": -60.5, "range": "3.3 kJ/mol, 5% of their mean size", "signs": "agree"}, "entropy_at_298_K_J_mol_K": -213.3, "parting": ["Si–N 4.23 Å, order 0.00", "H–N 3.57 Å, order 0.00"], "forming": ["Si–N 1.72 Å, order 1.10", "H–N 1.01 Å, order 0.97"], "charge_on_the_first_reactants_atoms_e": 0.18}, {"what": "the reactants' complex", "enthalpy_over_the_free_reactants_at_298_K_kJ_mol": {"ωB97M-V": -32.0, "PW6B95-D3(BJ)": -31.3, "PBE0-D3(BJ)": -33.1, "r²SCAN-D4": -31.7, "range": "1.8 kJ/mol, 6% of their mean size", "signs": "agree"}, "entropy_at_298_K_J_mol_K": -203.4, "parting": ["Si–N 1.75 Å, order 0.95", "H–N 1.02 Å, order 0.91"], "forming": ["Si–N 4.02 Å, order 0.00", "H–N 2.04 Å, order 0.05"], "charge_on_the_first_reactants_atoms_e": 0.08}]}], "rates": {"°C": [100, 200, 300, 400], "log10_rate_constant_cm3_per_molecule_and_s": {"ωB97M-V": [-32.9, -29.8, -27.8, -26.3], "PW6B95-D3(BJ)": [-33.1, -29.9, -27.9, -26.4], "PBE0-D3(BJ)": [-32.7, -29.7, -27.7, -26.2], "r²SCAN-D4": [-32.9, -29.8, -27.8, -26.3], "range": [0.4, 0.2, 0.2, 0.2]}, "ωB97M-V_log10_chance_per_collision": [-23.3, -20.3, -18.3, -16.8], "ωB97M-V_limited_at_300_°C_by": "a saddle", "ωB97M-V_tunnelling_factor_at_the_highest_saddle": [1.0, 1.0, 1.0, 1.0]}, "run_times": ["search over shapes, conformers and spins, with the learned potential OrbMol-v2, 2 runs (27 to 36 atoms): 131 to 211 s each on 16 vCPUs (AMD EPYC, Intel Xeon).", "ωB97X-D3(BJ) relaxations and vibrations, and single points in four functionals, in PySCF (27 atoms): 2,065 s on 8 vCPUs (AMD EPYC).", "search over shapes, conformers and spins, with the learned potential OrbMol-v2, 2 runs (10 to 19 atoms): 25 to 65 s each on 4 vCPUs (AMD EPYC, Intel Xeon).", "ωB97X-D3(BJ) relaxations and vibrations, and single points in four functionals, in PySCF (19 atoms): 1,183 s on 16 vCPUs (AMD EPYC).", "ωB97X-D3(BJ) relaxations and vibrations, and single points in four functionals, in PySCF (36 atoms): 4,727 s on 32 vCPUs (AMD EPYC).", "ωB97X-D3(BJ) relaxations and vibrations, and single points in four functionals, in PySCF (10 atoms): 95 s on 4 vCPUs (AMD EPYC).", "search for a reaction's path, with the learned potential OrbMol-v2 (46 atoms): 4,506 s on 16 vCPUs (AMD EPYC).", "ωB97X-D3(BJ) saddle search and vibrations, and single points in four functionals, in PySCF (46 atoms): 12,011 s on 32 vCPUs (AMD EPYC).", "ωB97X-D3(BJ) relaxation of a complex, its vibrations, and single points in four functionals, in PySCF, 2 runs (46 atoms): 11,944 to 15,473 s each on 32 vCPUs (AMD EPYC, Intel Xeon).", "search for a reaction's path, with the learned potential OrbMol-v2 (46 atoms): 2,723 s on 32 vCPUs (AMD EPYC)."]}